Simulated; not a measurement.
{"series": "Ordered monolayers: R–PO(OH)₂ → RPO₃H* + ½ H₂; bare Ru(10-10); 3.49 molecules per nm²", "what_changes": "the tail", "about": "These values are gathered from the members' own records, and the series may have further members that aren't given here. A pair of members is compared in the methods that have both. The methods disagree on it if two put it in opposite orders, each by more than any stated margin, and it's otherwise too close to tell if one is within that margin. Signs are counted likewise. A percentage is null where the mean size is within the margin. Agreement between methods doesn't show that they're right.", "quantities": [{"quantity": "the energy of the equation, per molecule, in eV", "methods_and_checks": ["Plane-wave PAW DFT in VASP 6.6.1, at 0 K with no vibrations. rev-vdW-DF2 relaxed the structures, and r²SCAN+rVV10, optB88-vdW and BEEF-vdW are single points on those. These calculations missed our marks against measured monolayers, as their changes of work function are off by 69 to 87%, mostly too negative, and their energies are unchecked. A second, harder search of 55 random layers found a packing over 0.1 eV lower for 3 of them, by up to 0.3 eV (16%). It moved their changes of work function, which depend strongly on the packing, by about 0.14 eV (12%) on average, and by up to 1.6 eV."], "members": [{"member": "R = butyl", "rev-vdW-DF2": -2.59, "r²SCAN+rVV10": -2.8, "optB88-vdW": -2.81, "BEEF-vdW": -2.17}, {"member": "R = phenyl", "note": "A ring has leant over, and binds the metal through its own carbons, so its values are unlike an upright layer's, which in BEEF-vdW is often the lower. A proton has passed between the cell's heads, which hold 0 and 2 acidic H, so the equation gives only their average form.", "rev-vdW-DF2": -3.12, "r²SCAN+rVV10": -3.38, "optB88-vdW": -3.17, "BEEF-vdW": -2.11}, {"member": "R = octyl", "rev-vdW-DF2": -2.89, "r²SCAN+rVV10": -3.11, "optB88-vdW": -3.27, "BEEF-vdW": -2.34}, {"member": "R = 1H,1H,2H,2H-perfluorodecyl", "note": "optB88-vdW gave no energy, since one of its runs didn't converge or stopped.", "rev-vdW-DF2": -3.01, "r²SCAN+rVV10": -3.41, "BEEF-vdW": -2.79}, {"member": "R = dodecyl", "rev-vdW-DF2": -3.26, "r²SCAN+rVV10": -3.47, "optB88-vdW": -3.77, "BEEF-vdW": -2.66}, {"member": "R = octadecyl", "note": "optB88-vdW gave no energy, since one of its runs didn't converge or stopped.", "rev-vdW-DF2": -3.78, "r²SCAN+rVV10": -4.0, "BEEF-vdW": -3.04}], "agreement": {"margin": 0.1, "all methods": {"on_each_member's_sign": {"agree": 6, "disagree": 0}, "on_each_pair's_order": {"agree": 10, "disagree": 3, "too_close_to_tell": 2}}, "r²SCAN+rVV10 against rev-vdW-DF2": {"on_each_member's_sign": {"agree": 6, "disagree": 0}, "on_each_pair's_order": {"agree": 12, "disagree": 0, "too_close_to_tell": 3}, "mean_difference": -0.253, "mean_absolute_difference_as_percent_of_the_mean_size": 8.2, "mean_absolute_difference_in_changes_between_members_as_percent_of_their_mean_size": 15.3}, "BEEF-vdW against rev-vdW-DF2": {"on_each_member's_sign": {"agree": 6, "disagree": 0}, "on_each_pair's_order": {"agree": 11, "disagree": 3, "too_close_to_tell": 1}, "mean_difference": 0.59, "mean_absolute_difference_as_percent_of_the_mean_size": 19.0, "mean_absolute_difference_in_changes_between_members_as_percent_of_their_mean_size": 69.2}, "optB88-vdW against rev-vdW-DF2": {"on_each_member's_sign": {"agree": 4, "disagree": 0}, "on_each_pair's_order": {"agree": 5, "disagree": 0, "too_close_to_tell": 1}, "mean_difference": -0.29, "mean_absolute_difference_as_percent_of_the_mean_size": 9.8, "mean_absolute_difference_in_changes_between_members_as_percent_of_their_mean_size": 68.8}}}, {"quantity": "the change of work function, in eV", "methods_and_checks": ["Plane-wave PAW DFT in VASP 6.6.1, at 0 K with no vibrations. rev-vdW-DF2 relaxed the structures, and r²SCAN+rVV10, optB88-vdW and BEEF-vdW are single points on those. These calculations missed our marks against measured monolayers, as their changes of work function are off by 69 to 87%, mostly too negative, and their energies are unchecked. A second, harder search of 55 random layers found a packing over 0.1 eV lower for 3 of them, by up to 0.3 eV (16%). It moved their changes of work function, which depend strongly on the packing, by about 0.14 eV (12%) on average, and by up to 1.6 eV."], "members": [{"member": "R = butyl", "rev-vdW-DF2": -1.39, "r²SCAN+rVV10": -1.32, "optB88-vdW": -1.36, "BEEF-vdW": -1.2}, {"member": "R = phenyl", "note": "A ring has leant over, and binds the metal through its own carbons, so its values are unlike an upright layer's, which in BEEF-vdW is often the lower. A proton has passed between the cell's heads, which hold 0 and 2 acidic H, so the equation gives only their average form.", "rev-vdW-DF2": 0.04, "r²SCAN+rVV10": 0.13, "optB88-vdW": 0.08, "BEEF-vdW": 0.22}, {"member": "R = octyl", "rev-vdW-DF2": -1.26, "r²SCAN+rVV10": -1.2, "optB88-vdW": -1.23, "BEEF-vdW": -1.09}, {"member": "R = 1H,1H,2H,2H-perfluorodecyl", "note": "optB88-vdW gave no energy, since one of its runs didn't converge or stopped.", "rev-vdW-DF2": 0.19, "r²SCAN+rVV10": 0.28, "BEEF-vdW": 0.4}, {"member": "R = dodecyl", "rev-vdW-DF2": -1.27, "r²SCAN+rVV10": -1.21, "optB88-vdW": -1.24, "BEEF-vdW": -1.1}, {"member": "R = octadecyl", "note": "optB88-vdW gave no energy, since one of its runs didn't converge or stopped.", "rev-vdW-DF2": -1.28, "r²SCAN+rVV10": -1.21, "BEEF-vdW": -1.11}], "agreement": {"margin": 0.3, "all methods": {"on_each_member's_sign": {"agree": 4, "disagree": 0, "too_close_to_tell": 2}, "on_each_pair's_order": {"agree": 8, "disagree": 0, "too_close_to_tell": 7}}, "r²SCAN+rVV10 against rev-vdW-DF2": {"on_each_member's_sign": {"agree": 4, "disagree": 0, "too_close_to_tell": 2}, "on_each_pair's_order": {"agree": 8, "disagree": 0, "too_close_to_tell": 7}, "mean_difference": 0.0733, "mean_absolute_difference_as_percent_of_the_mean_size": 8.1, "mean_absolute_difference_in_changes_between_members_as_percent_of_their_mean_size": 2.0}, "BEEF-vdW against rev-vdW-DF2": {"on_each_member's_sign": {"agree": 4, "disagree": 0, "too_close_to_tell": 2}, "on_each_pair's_order": {"agree": 8, "disagree": 0, "too_close_to_tell": 7}, "mean_difference": 0.182, "mean_absolute_difference_as_percent_of_the_mean_size": 20.1, "mean_absolute_difference_in_changes_between_members_as_percent_of_their_mean_size": 2.3}, "optB88-vdW against rev-vdW-DF2": {"on_each_member's_sign": {"agree": 3, "disagree": 0, "too_close_to_tell": 1}, "on_each_pair's_order": {"agree": 3, "disagree": 0, "too_close_to_tell": 3}, "mean_difference": 0.0325, "mean_absolute_difference_as_percent_of_the_mean_size": 3.3, "mean_absolute_difference_in_changes_between_members_as_percent_of_their_mean_size": 0.7}}}]}